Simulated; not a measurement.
{"reaction": "Al(CH3)3 + Br → Al(CH2)(CH3)2 + HBr", "what": "Abstraction in the gas: Br takes H from C.", "about": "One reaction of two uncharged molecules in the gas. The first is a precursor for atomic layer or chemical vapour deposition, a fragment of one or the product of its earlier exchanges, and the other a co-reactant, etchant, by-product or radical that it may meet. Such reactions run where doses overlap, and are only analogues of those on a surface. The reaction was listed by rule, so the same pair may react faster in another way, and its molecules may never have been made. Each is taken as a monomer, though some, such as BH3 and many of Al's, dimerise. Formulas show which atoms are joined, and no multiple bonds.", "method": {"program": "PySCF 2.15.1, in Gaussian basis sets with density fitting. Elements beyond Kr have scalar-relativistic core potentials, and lighter ones no relativity.", "search": "The learned potential OrbMol-v2 searched each molecule's shapes, conformers and spins. It sought the path from random guesses with the bonds half made, and by drawing the free molecules together, and followed each saddle down on both sides. Isomers of one complex are taken to interconvert freely.", "structures": "The lowest few forms of each molecule and the lowest path's saddles were relaxed in ωB97X-D3(BJ), in def2-TZVP with def2-SVP on C and H. So were that path's intermediates, and the reactants' complex and the deepest one where the potential binds them by over 34 kJ/mol, in one whole spin. That functional also gave the harmonic vibrations (by finite differences), the dipoles, the Mayer bond orders and the Hirshfeld charges, whose free atoms are spherical, spin-restricted Hartree–Fock ones.", "energies": "Single points on those structures in def2-TZVPD, with no counterpoise correction. ωB97M-V is the main method, and each molecule has the spin that is lowest in it. Open shells are unrestricted, and so is a singlet saddle, pair's complex or molecule with a partly filled d shell, where ωB97X-D3(BJ) finds that lower. Those states were tested for stability only in that functional, from which the others start. The d⁰ molecules of Cr, Ru and Os were tested too, unless a doubt says otherwise, but are taken as open shells only where all four functionals prefer that by 8 kJ/mol or more, since exact exchange favours it. Other singlet molecules are restricted and untested. r²SCAN has no exact exchange, and usually puts barriers too low. Spin–orbit coupling is left out, but for the levels of free O, OH and halogen atoms, which are from separate first-order PBE0 runs in our DFT code.", "CCSD(T)": "On restricted Hartree–Fock orbitals with a frozen core, in def2-TZVPP, plus MP2's change on going to def2-QZVPP. It isn't extrapolated to a complete basis. Transition metals' outer s and p shells, and the d shells of Ga to Br and In to I, are correlated in these valence bases with no counterpoise correction, which overbinds their saddles and complexes (by up to 26 kJ/mol, or 39%, in a few tests in MP2).", "thermal_terms": "Ideal gases at 1 bar, of rigid rotors with unscaled harmonic vibrations, each in one conformer. The entropy of modes under about 100 cm⁻¹ is damped by Grimme's formula. All the methods share these terms.", "rates": "Transition-state theory from the free reactants over each saddle, with Eckart's tunnelling. That is in series with their meeting, as hard spheres 5 Å across, and with the products' parting, by detailed balance with such a meeting (or for a single product, with its falling apart at kT/h). They're forward rates, in the limit of high pressure, with any complex in a steady state. An error of 10 kJ/mol changes one eightfold at 300 °C. The shared entropies' error can be tenfold too, and isn't in the spread."}, "known_errors": ["Against measurements on small molecules, ωB97M-V missed three of our five marks. Its reaction enthalpies are off by 7 kJ/mol on average (8%) in 27 cases with no transition metal, which passed, and by 20 (24%) in 14 with one, which missed. Its 16 rates of abstraction are off threefold on average, which passed. Its 12 other rates are off twentyfold, and their changes between like cases by 106%, which missed. The worst are its only two of transition metals: Ti(NMe2)4 with NH3 is ten million times too slow, for no known reason, and Fe(CO)4 with H2, which changes spin, 20,000 times too fast. Its 20 activation energies are off by 7 kJ/mol (42%), which missed. In that order CCSD(T), which lacks that Ti case, is off by 6%, 16%, elevenfold, eightfold and 21%. Four more cases have no calculated rate. Nearly all the rates are of silanes and germanes, and none is of Mo, W, Ru, Rh or Ir, nor of an exchange between centres, a silylation, an addition to an oxo or a transfer of O.", "In 47 random cases with a rate, most of them small, a separate search from other random starts gave one over ten times higher in 1 (2%), by 300,000 times, and over ten times lower in 2.", "DFT refines only the potential's lowest saddle for a stage, unless that fails. "], "molecules": {"Al(CH3)3": {"spin": "singlet", "reacting_bonds": ["C–H 1.10 Å, order 0.94"], "dipole_D": 0.01, "symmetry_number": 6}, "Br": {"spin": "doublet", "dipole_D": 0.0, "symmetry_number": 1}, "Al(CH2)(CH3)2": {"spin": "doublet", "charges_e": ["Al +0.56"], "dipole_D": 0.17, "symmetry_number": 2}, "HBr": {"spin": "singlet", "reacting_bonds": ["Br–H 1.42 Å, order 0.99"], "charges_e": ["Br -0.10"], "dipole_D": 0.95, "symmetry_number": 1}}, "reaction_enthalpy_at_298_K_kJ_mol": {"ωB97M-V": 52.4, "PW6B95-D3(BJ)": 47.4, "PBE0-D3(BJ)": 41.6, "r²SCAN-D4": 29.0, "CCSD(T)": 42.6, "range": "23.4 kJ/mol, 55% of their mean size", "signs": "agree"}, "of_which_zero_point_kJ_mol": -16.3, "reaction_entropy_at_298_K_J_mol_K": 32.1, "ωB97M-V_reaction_free_energy_at_1_bar_kJ_mol": {"100 °C": 40.1, "200 °C": 36.2, "300 °C": 32.1, "400 °C": 28.0}, "paths": [{"whole_spin": "doublet", "tries": 76, "path": "The lowest found. A lower one may exist.", "stages": [{"no_barrier": "On the potential the free products can fall together into the reactants' complex with no barrier. ωB97X-D3(BJ) single points at 19 places on that approach, from +2 to -200 kJ/mol over those molecules in their lowest spins, show none over 4 kJ/mol, though one between two of them wouldn't show, and that functional and basis tend to bind more than ωB97M-V does."}], "lowest_complexes_found": [{"what": "the reactants' complex", "enthalpy_over_the_free_reactants_at_298_K_kJ_mol": {"ωB97M-V": -120.6, "PW6B95-D3(BJ)": -133.9, "PBE0-D3(BJ)": -139.3, "r²SCAN-D4": -156.7, "range": "36.1 kJ/mol, 26% of their mean size", "signs": "agree"}, "entropy_at_298_K_J_mol_K": -99.3, "parting": ["C–H 1.09 Å, order 0.95"], "forming": ["Br–H 3.42 Å, order 0.00"], "other_bonds_between_the_two": ["Al–Br 2.29 Å, order 1.06"], "charge_on_the_first_reactants_atoms_e": 0.25, "spin_on_them": 0.96}]}], "rates": {"no_saddle": "The methods enter only by the reaction's free energy, so their agreement says nothing of the rate's error.", "°C": [100, 200, 300, 400], "log10_rate_constant_cm3_per_molecule_and_s": {"ωB97M-V": [-15.1, -13.4, -12.3, -11.5], "PW6B95-D3(BJ)": [-14.4, -12.8, -11.8, -11.1], "PBE0-D3(BJ)": [-13.5, -12.2, -11.3, -10.7], "r²SCAN-D4": [-11.8, -10.8, -10.2, -9.8], "CCSD(T)": [-13.7, -12.3, -11.4, -10.7], "range": [3.3, 2.6, 2.1, 1.7]}, "ωB97M-V_log10_chance_per_collision": [-5.6, -4.0, -2.9, -2.2], "ωB97M-V_limited_at_300_°C_by": "the products' parting, so this is only a ceiling, and the need to line up can make the real rate far lower"}, "doubts": ["Some of these results are doubtful; see the notes after them."], "notes_on_the_results": {"doubts": ["At 100 °C and 1 bar a complex's free energy in ωB97M-V is 84 kJ/mol under both the free reactants' and the products'. So once collisions have cooled it the pair can be held there, and the products may come far more slowly than this rate, which counts only free reactants."]}, "run_times": ["search over shapes, conformers and spins, with the learned potential OrbMol-v2, 3 runs (2 to 13 atoms): 14 to 34 s each on 4 vCPUs (AMD EPYC).", "ωB97X-D3(BJ) relaxations and vibrations, and single points in four functionals, in PySCF, 4 runs (1 to 13 atoms): 7 to 320 s each on 4 vCPUs (AMD EPYC).", "search for a reaction's path, with the learned potential OrbMol-v2 (14 atoms): 329 s on 16 vCPUs (AMD EPYC).", "ωB97X-D3(BJ) single points along a path, in PySCF (14 atoms): 467 s on 8 vCPUs (AMD EPYC).", "ωB97X-D3(BJ) relaxation of a complex, its vibrations, and single points in four functionals, in PySCF (14 atoms): 687 s on 8 vCPUs (AMD EPYC).", "CCSD(T) in a triple-zeta basis, and MP2 in that and a quadruple-zeta one, in PySCF, 2 runs (12 to 13 atoms): 398 to 1,495 s each on 8 vCPUs (AMD EPYC).", "CCSD(T) in a triple-zeta basis, and MP2 in that and a quadruple-zeta one, in PySCF, 2 runs (1 to 2 atoms): 5 to 6 s each on 4 vCPUs (AMD EPYC)."]}